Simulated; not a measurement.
{"formula": "LiBa2GaSe4", "space_group": "P2_1/m", "property": "effective masses", "method": {"name": "r²SCAN+rVV10 without spin–orbit coupling or phonons, as the bare bands' conductivity masses, averaged over each edge's carriers at 300 K", "program": "The DFT code and BoltzTraP2 26.3.1", "known_error": "In our tests against HSE06 with spin–orbit coupling, r²SCAN's mean masses were 8% off for the electrons of 12 semiconductors and 13% off for the holes of nine, which were mostly too light."}, "notes": ["A carrier's mass is the harmonic mean over directions.", "The distance to the next band is the least at one k-point, among the states within 0.1 eV of the edge.", "Coordinates of k are in the reciprocal axes of the conventional cell.", "The remaining notes are on the crystal's structure and ground state.", "The gap in r²SCAN+rVV10 is typically 20 to 30% too narrow, by our tests."], "structure": {"cell": {"a": 7.503, "b": 7.267, "c": 8.558, "beta": 106.6}, "sites": [["Li", "2e", 0.2278, 0.25, 0.3061], ["Ba", "2e", 0.7499, 0.25, 0.4384], ["Ba", "2e", 0.7615, 0.25, 0.9396], ["Ga", "2e", 0.2274, 0.25, 0.8059], ["Se", "2e", 0.4044, 0.25, 0.0892], ["Se", "2e", 0.4079, 0.25, 0.6122], ["Se", "4f", 0.0111, -0.0003, 0.7479]], "relaxed_in": "r²SCAN+rVV10", "starting_structure": "a guess, made by putting other elements into another crystal's structure, and relaxing or resizing it with learned potentials"}, "values": {"electron_mass_mₑ": 0.46, "electron_masses_by_direction_mₑ": {"at 2° from c": 0.36, "at 2° from the normal to the bc plane": 0.44, "along b": 0.67}, "electron_density_of_states_mass_mₑ": 0.46, "effective_density_of_conduction_states_at_300_K_per_cm3": 7.9e+18, "conduction_bottom_at": "zone-boundary point k = (0.5, 0, 0)", "distance_to_the_next_conduction_band_eV": 0.17, "hole_mass_mₑ": 0.65, "hole_masses_by_direction_mₑ": {"along b": 0.25, "at 2° from the normal to the bc plane": 2.1, "at 2° from c": 5.0}, "hole_density_of_states_mass_mₑ": 1.2, "effective_density_of_valence_states_at_300_K_per_cm3": 3.4e+19, "valence_top_at": "Γ", "distance_to_the_next_valence_band_eV": 0.15}, "ground_state": {"method": "r²SCAN+rVV10", "program": "dft", "energy_above_hull_meV_per_atom": 5, "magnetic_order": "none"}, "run_times": {"this_property": ["r²SCAN+rVV10 single point with band energies, 6 runs (16 atoms, 24 k-points): from 9 s (bands at 40 k-points) to 48 s (bands at 320 k-points) on 16 vCPUs (Intel Xeon), summing to 3.0 min.", "BoltzTraP2, band interpolation and Boltzmann transport (16 atoms, 5 bands, 719 irreducible k-points): 16 s on 4 vCPUs (Intel Xeon).", "Together these used 49 vCPU-minutes."]}}